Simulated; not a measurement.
{"formula": "Mg4B6O13", "space_group": "I-43m", "property": "effective masses", "method": {"name": "r²SCAN without spin–orbit coupling or phonons, as the bare bands' conductivity masses, averaged over each edge's carriers at 300 K", "program": "The DFT code and BoltzTraP2 26.3.1", "known_error": "We have no test on bands as narrow as its holes', whose masses depend strongly on the functional, and whose real carriers often hop as small polarons, while in our tests the electrons' masses of 12 semiconductors were 8% off HSE06's."}, "notes": ["The distance to the next band is the least at one k-point, among the states within 0.1 eV of the edge.", "The remaining notes are on the crystal's structure and ground state.", "The gap in r²SCAN is typically 20 to 30% too narrow, by our tests."], "structure": {"cell": {"a": 7.48}, "sites": [["Mg", "8c", 0.1552, 0.1552, 0.1552], ["B", "12d", 0.25, 0.5, 0], ["O", "2a", 0, 0, 0], ["O", "24g", 0.1408, 0.1408, 0.4164]], "relaxed_in": "r²SCAN", "starting_structure": "a guess, made by putting other elements into another crystal's structure, and relaxing or resizing it with learned potentials"}, "values": {"electron_mass_mₑ": 0.63, "electron_density_of_states_mass_mₑ": 0.62, "effective_density_of_conduction_states_at_300_K_per_cm3": 1.2e+19, "conduction_bottom_at": "Γ", "distance_to_the_next_conduction_band_eV": 3.51, "hole_mass_mₑ": 6.3, "hole_density_of_states_mass_mₑ": 19, "effective_density_of_valence_states_at_300_K_per_cm3": 2.1e+21, "valence_top_at": "N", "distance_to_the_next_valence_band_eV": 0.0}, "ground_state": {"method": "r²SCAN", "program": "dft", "energy_above_hull_meV_per_atom": 19, "magnetic_order": "none"}, "run_times": {"this_property": ["r²SCAN single point with band energies (23 atoms, 4×4×4 k-mesh, bands at 20 k-points): 12 s on 4 vCPUs (AMD EPYC).", "r²SCAN single point with band energies, 4 runs (23 atoms, 4×4×4 k-mesh): from 15 s (bands at 124 k-points) to 30 s (bands at 320 k-points) on 16 vCPUs (AMD EPYC), summing to 78 s.", "BoltzTraP2, band interpolation and Boltzmann transport (23 atoms, 7 bands, 260 irreducible k-points): 5 s on 4 vCPUs (Intel Xeon).", "Together these used 22 vCPU-minutes."]}}